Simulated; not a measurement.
{"material": "P4/mcc NbTe₄(100) on P-4m2 AlInAs₂(100) [zincblende (110)]", "family": "metals on semiconductors and insulators", "design": {"substrate": "AlInAs2", "film": "NbTe4", "fit": 1}, "method": "One abrupt interface between two stoichiometric slabs in vacuum, at 0 K, with the film strained to the substrate. Indices are on the axes of each space group's standard setting. Each crystal was relaxed beforehand in r²SCAN+rVV10 in VASP. The learned potential PET-MAD ranked its faces and endings, and with D3 chose the arrangement, and but for magnetic metals and some other magnets set the film's thinning and inner displacements and each slab's far face, which DFT holds as they are. r²SCAN+rVV10 in our DFT code (PAW, 480 eV, dipole correction) relaxed up to 6 Å on each side of the interface, and the same atoms of each slab alone, for up to three pairs of endings. The values are those of the pair with the highest work of separation less the cost of its two cuts, which is the potential's less what the bare slabs gain in DFT. Band edges are those of the unstrained bulk crystals in HSE06, plus any spin–orbit shift from r²SCAN in VASP, lined up by the atoms' potentials in each slab's middle, and followed to the interface along any field there.", "check_against_measurements": {"summary": "The barriers were compared with published measurements on 249 pairs, whatever face was measured and with a pair's two barriers related by its measured gap, and were 0.45 eV off for electrons and 0.53 for holes (root mean square), with the largest misses on wide gaps. Their differences between two substrates under one metal beat predicting none, though for electrons only narrowly without the gaps of over 5 eV, but those between two metals on one substrate didn't: they were 0.44 eV off against 0.38, though 70% of those measured at 0.2 eV or more had the right sign. The works were compared with those of 62 pairs, mostly from liquid drops on ceramics or glass and then raised by 28% (the median by which the solid metals' calculated surface energies exceed their liquids' measured surface tensions), and were 0.76 J/m² too high on average, most of all on nitrides, SiC and diamond, and their differences were worse than predicting none (1.04 against 0.54 J/m²). The dipole is unchecked. Where two metals' barriers were calculated to differ by 0.65 eV or more, the measured difference was typically a third of that, so a ranking of metals is the calculation's, and may not hold in real contacts. The 25 electron barriers that were calculated at 0.6 eV or less, with 1.5 eV or more for holes, were 0.5 eV too low on average. About a fifth of the library was added after this comparison: most of its magnets, ordered alloys and semimetals, every crystal of over 24 atoms, and those with Pr, Nd or a noble gas. Eleven electron barriers with those metals, seven of them Cr's, were then 0.77 eV off, or 0.43 without Cr on BN, which was 2.2 eV too low. Three more were stopped unfinished.", "properties": {"electron barrier": {"bar": "missed, with an error in a change of substrate of 0.63 eV, against a bar of 0.40 and 1.31 for predicting no change", "least_change_taken_as_resolved": "0.65 eV"}, "hole barrier": {"bar": "missed, with an error in a change of substrate of 0.80 eV, against a bar of 0.40 and 1.71 for predicting no change", "least_change_taken_as_resolved": "0.8 eV"}}, "failed": {"a barrier's change between two metals on one substrate": "an error of 0.44 eV, against a bar of 0.40 and 0.38 for predicting no change", "work of separation": "an error in a change of 1.04 J/m², against a bar of 0.45 and 0.54 for predicting no change"}}, "known_limit": "Against measurements of liquid metals on crystals with a gap, this method's works of separation did worse than predicting no change. They are those of ideal, clean faces, and can be many times the measured ones, above all on diamond, SiC and nitrides.", "warnings": ["Under this face, AlInAs₂'s ordered cell has planes with unlike shares of In and Al, where a random alloy's are alike. So its bare levels and the values belong to this ordering and ending, and needn't be the alloy's.", "AlInAs₂ is a small ordered cell, which stands for a crystal whose mixed atoms are usually disordered. Its gap and band edges may differ from a random one's by a few tenths of an eV.", "Nothing tests how far the two crystals would react in time, or whether this interface could be grown. Other faces, endings or oxygen contents can give very different values."], "substrate": {"formula": "AlInAs2", "space_group": "P-4m2", "lattice_lengths_A": [4.14, 4.14, 5.898], "face": "(100)", "cells_in_the_ending": 1, "outer_planes_before_relaxing": "AlAs, InAs at 2.1 Å", "on_the_relaxed_bare_face": "each element's outermost atom lies at a depth of 0.0 Å for As, 0.8 Å for Al and 2.2 Å for In", "hse06_gap_eV": 1.4, "r2scan_rvv10_gap_without_spin_orbit_coupling_eV": 1.22, "spin_orbit_coupling_included": true, "bare_ionisation_energy_eV": 5.44, "bare_electron_affinity_eV": 4.04}, "film": {"formula": "NbTe4", "space_group": "P4/mcc", "lattice_lengths_A": [6.55, 6.55, 6.895], "face": "(100)", "cells_in_the_ending": 1, "outer_planes_before_relaxing": "Te₂, Te₂ at 1.2 Å, Nb₂ at 2.1 Å", "on_the_relaxed_bare_face": "each element's outermost atom lies at a depth of 0.0 Å for Te and 2.3 Å for Nb", "note": "The lattice lengths are the unstrained crystal's, and the bare levels the strained film's.", "bare_work_function_eV": 4.58}, "fit": "3 cells of NbTe₄(100) on 6 of AlInAs₂(100), with [001] along [011], in 146.5 Å² and 204 atoms; the film is strained by +4.6% and +3.4% in the plane and −1.0% along its normal", "values": {"electron_barrier_eV": 0.79, "hole_barrier_eV": 0.6, "work_of_separation_J_per_m2": 0.44, "shortest_distance_across_A": 2.65, "interface_dipole_eV": -0.25}, "standard_errors": {}, "definitions": {"electron_barrier_eV": "The substrate's conduction edge less the Fermi level.", "hole_barrier_eV": "The Fermi level less the substrate's valence edge.", "work_of_separation_J_per_m2": "The energy to part the interface into two relaxed slabs, with the film still strained.", "shortest_distance_across_A": "The shortest distance between an atom of the substrate and one of the film.", "interface_dipole_eV": "How far joining raises the film's levels against the substrate's, from where a common vacuum level puts them."}, "search": ["the learned potential PET-MAD, with D3's dispersion, relaxed 32 placings of 2 pairs of endings, and has a work of separation of 0.46 J/m² for this one", "AlInAs₂ ends, before relaxing and in one cell of its face, in AlAs, InAs at 2.1 Å", "NbTe₄ ends, before relaxing and in one cell of its face, in Te₂, Te₂ at 1.2 Å, Nb₂ at 2.1 Å", "AlInAs₂'s indices are on its ordered cell's axes, and its (100) is the (110) face of its parent zincblende"], "other_endings": ["in the same DFT with AlInAs₂ ending in InAs, AlAs at 2.1 Å, which ranks 0.04 J/m² behind: electron barrier 0.83 eV, hole barrier 0.57 eV, dipole −0.18 eV and work of separation 0.41 J/m², with a bare ionisation energy of 5.33 eV for AlInAs₂ and Te–As nearest across (its joined cell's furthest atom, of Nb, moved 0.69 Å)"], "bonding": "shortest distance across 2.65 Å (Te–As, the film's atom first); contacts within 1.17 times their covalent radii and 0.7 Å of both atoms' shortest: Te–As 2.0 per nm² at 2.65–2.78 Å, Te–Al 2.7 per nm² at 2.69–2.94 Å", "structure": {"cell_A": [[4.14, 5.898, 0.0], [-16.559, 11.796, 0.0], [0.0, 0.0, 50.4]], "symbols": "In As Al As In As Al As In As Al As In As Al As In As Al As In As Al As In As Al As In As Al As In As Al As In As Al As In As Al As In As Al As In As Al As In As Al As In As Al As In As Al As In As Al As In As Al As In As Al As In As Al As In As Al As In As Al As In As Al As In As Al As In As Al As In As Al As In As Al As In As Al As In As Al As In As Al As In As Al As In As Al As In As Al As In As Al As In As Al As In As Al As Te Te Te Te Nb Nb Te Te Te Te Te Te Te Te Nb Nb Te Te Te Te Te Te Te Te Nb Nb Te Te Te Te Te Te Te Te Nb Nb Te Te Te Te Te Te Te Te Nb Nb Te Te Te Te Te Te Te Te Nb Nb Te Te Te Te", "substrate_atoms": 144, "positions_from_the_learned_potential_A": [[-12.42, 11.36, 7.97], [-10.35, 15.87, 7.32], [-10.35, 14.74, 9.5], [-12.42, 13.4, 9.56], [-12.42, 11.78, 11.66], [-10.35, 16.06, 11.62], [-10.35, 14.75, 13.7], [-12.42, 13.4, 13.7], [-12.42, 11.8, 15.77], [-10.35, 16.09, 15.77], [-10.35, 14.75, 17.84], [-12.42, 13.4, 17.84], [-12.42, 11.8, 19.91], [-10.35, 16.09, 19.91], [-10.35, 14.75, 21.98], [-12.42, 13.4, 21.98], [-12.42, 11.8, 24.05], [-10.35, 16.09, 24.05], [-10.34, 14.76, 26.09], [-12.41, 13.43, 26.13], [-12.4, 11.97, 28.31], [-14.44, 10.33, 28.08], [-10.37, 14.48, 29.71], [-12.38, 13.43, 30.5], [-4.14, 11.36, 7.97], [-6.21, 9.97, 7.32], [-6.21, 8.85, 9.5], [-8.28, 7.5, 9.56], [-4.14, 11.78, 11.66], [-6.21, 10.16, 11.62], [-6.21, 8.85, 13.7], [-8.28, 7.5, 13.7], [-8.28, 5.9, 15.77], [-6.21, 10.2, 15.77], [-6.21, 8.85, 17.84], [-8.28, 7.5, 17.84], [-8.28, 5.9, 19.91], [-6.21, 10.2, 19.91], [-6.21, 8.85, 21.98], [-8.28, 7.5, 21.98], [-8.28, 5.9, 24.05], [-6.21, 10.2, 24.05], [-6.21, 8.79, 26.07], [-8.3, 7.47, 26.15], [-8.25, 5.9, 28.27], [-6.18, 10.17, 28.12], [-6.41, 8.45, 29.79], [-8.38, 7.29, 30.5], [-8.28, 11.36, 7.97], [-10.35, 9.97, 7.32], [-10.35, 8.85, 9.5], [-8.28, 13.4, 9.56], [-8.28, 11.78, 11.66], [-10.35, 10.16, 11.62], [-10.35, 8.85, 13.7], [-8.28, 13.4, 13.7], [-8.28, 11.8, 15.77], [-10.35, 10.2, 15.77], [-10.35, 8.85, 17.84], [-8.28, 13.4, 17.84], [-8.28, 11.8, 19.91], [-10.35, 10.2, 19.91], [-10.35, 8.85, 21.98], [-8.28, 13.4, 21.98], [-8.28, 11.8, 24.05], [-10.35, 10.2, 24.05], [-10.36, 8.83, 26.09], [-8.28, 13.39, 26.15], [-8.27, 11.71, 28.17], [-10.41, 10.25, 28.11], [-10.3, 8.73, 29.99], [-8.26, 13.35, 30.23], [-4.14, 5.46, 7.97], [-2.07, 9.97, 7.32], [-2.07, 8.85, 9.5], [-4.14, 7.5, 9.56], [-4.14, 5.88, 11.66], [-2.07, 10.16, 11.62], [-2.07, 8.85, 13.7], [-4.14, 7.5, 13.7], [-4.14, 5.9, 15.77], [-2.07, 10.2, 15.77], [-2.07, 8.85, 17.84], [-4.14, 7.5, 17.84], [-4.14, 5.9, 19.91], [-2.07, 10.2, 19.91], [-2.07, 8.85, 21.98], [-4.14, 7.5, 21.98], [-4.14, 5.9, 24.05], [-2.07, 10.2, 24.05], [-2.1, 8.78, 26.08], [-4.16, 7.41, 26.16], [-4.16, 5.63, 28.12], [-2.16, 10.05, 28.18], [-2.2, 8.68, 30.24], [-4.3, 7.29, 30.12], [-12.42, 17.25, 7.97], [2.07, 4.08, 7.32], [-14.49, 14.74, 9.5], [0.0, 1.6, 9.56], [-12.42, 17.68, 11.66], [2.07, 4.27, 11.62], [2.07, 2.95, 13.7], [0.0, 1.6, 13.7], [0.0, 0.0, 15.77], [2.07, 4.3, 15.77], [2.07, 2.95, 17.84], [0.0, 1.6, 17.84], [0.0, 0.0, 19.91], [2.07, 4.3, 19.91], [2.07, 2.95, 21.98], [0.0, 1.6, 21.98], [0.0, 0.0, 24.05], [2.07, 4.3, 24.05], [2.09, 2.99, 26.1], [0.02, 1.65, 26.1], [0.03, 0.09, 28.19], [2.06, 4.48, 28.06], [-14.32, 14.91, 30.03], [0.12, 1.78, 30.22], [-0.0, 5.46, 7.97], [-2.07, 4.08, 7.32], [-2.07, 2.95, 9.5], [0.0, 7.5, 9.56], [0.0, 5.88, 11.66], [-2.07, 4.27, 11.62], [-2.07, 2.95, 13.7], [0.0, 7.5, 13.7], [-0.0, 5.9, 15.77], [-2.07, 4.3, 15.77], [-2.07, 2.95, 17.84], [0.0, 7.5, 17.84], [-0.0, 5.9, 19.91], [-2.07, 4.3, 19.91], [-2.07, 2.95, 21.98], [0.0, 7.5, 21.98], [-0.0, 5.9, 24.05], [-2.07, 4.3, 24.05], [-2.07, 2.96, 26.17], [-0.01, 7.49, 26.16], [-0.06, 6.03, 28.36], [-2.01, 4.21, 28.36], [-2.13, 2.79, 30.48], [-0.1, 7.38, 30.64], [-7.95, 12.59, 43.08], [-5.51, 6.43, 43.08], [-4.62, 10.21, 42.02], [-8.84, 8.81, 42.02], [-3.97, 7.55, 40.91], [-6.04, 4.6, 40.92], [-6.69, 11.71, 40.11], [-6.77, 7.31, 40.1], [-3.79, 9.62, 38.86], [-9.68, 9.4, 38.85], [-7.52, 12.41, 36.88], [-5.54, 6.74, 36.61], [-4.66, 10.54, 35.52], [-8.56, 8.8, 35.55], [-3.75, 8.08, 34.48], [-6.15, 4.7, 34.51], [-6.55, 11.75, 33.6], [-6.62, 7.57, 33.72], [-3.5, 9.91, 32.24], [-9.91, 9.67, 32.53], [3.09, 4.73, 43.08], [-11.03, 10.36, 43.08], [-10.14, 14.14, 42.02], [-14.36, 12.74, 42.02], [-9.49, 11.48, 40.91], [-11.56, 8.54, 40.92], [-12.21, 15.64, 40.11], [-12.29, 11.24, 40.1], [-9.31, 13.55, 38.86], [-15.2, 13.34, 38.85], [2.94, 4.41, 36.56], [-11.12, 10.51, 36.67], [-10.12, 14.22, 35.5], [-14.48, 12.38, 35.43], [-9.16, 11.64, 34.7], [-11.49, 8.34, 34.7], [-12.69, 15.45, 33.62], [-11.99, 11.12, 33.68], [-9.34, 13.7, 32.77], [-15.3, 12.72, 32.48], [-2.43, 8.66, 43.08], [0.0, 2.5, 43.08], [0.9, 6.28, 42.02], [-3.33, 4.88, 42.02], [1.55, 3.61, 40.91], [-0.52, 0.67, 40.92], [-1.17, 7.78, 40.11], [-1.25, 3.38, 40.1], [1.73, 5.69, 38.86], [-4.16, 5.47, 38.85], [-2.03, 8.68, 36.65], [-0.54, 2.47, 36.64], [0.78, 5.92, 35.33], [-3.39, 5.2, 35.32], [1.09, 3.04, 34.41], [-0.63, 0.59, 34.51], [-1.04, 8.02, 33.8], [-1.55, 3.07, 33.35], [1.85, 4.86, 32.13], [-4.05, 5.96, 32.44]], "relaxed_positions_A": [[-12.42, 11.36, 7.97], [-10.35, 15.87, 7.32], [-10.35, 14.74, 9.5], [-12.42, 13.4, 9.56], [-12.42, 11.78, 11.66], [-10.35, 16.06, 11.62], [-10.35, 14.75, 13.7], [-12.42, 13.4, 13.7], [-12.42, 11.8, 15.77], [-10.35, 16.09, 15.77], [-10.35, 14.75, 17.84], [-12.42, 13.4, 17.84], [-12.42, 11.8, 19.91], [-10.35, 16.09, 19.91], [-10.35, 14.75, 21.98], [-12.42, 13.4, 21.98], [-12.42, 11.8, 24.05], [-10.35, 16.09, 24.05], [-10.34, 14.76, 26.09], [-12.41, 13.42, 26.13], [-12.39, 11.97, 28.33], [-14.44, 10.34, 28.08], [-10.37, 14.49, 29.72], [-12.37, 13.41, 30.52], [-4.14, 11.36, 7.97], [-6.21, 9.97, 7.32], [-6.21, 8.85, 9.5], [-8.28, 7.5, 9.56], [-4.14, 11.78, 11.66], [-6.21, 10.16, 11.62], [-6.21, 8.85, 13.7], [-8.28, 7.5, 13.7], [-8.28, 5.9, 15.77], [-6.21, 10.2, 15.77], [-6.21, 8.85, 17.84], [-8.28, 7.5, 17.84], [-8.28, 5.9, 19.91], [-6.21, 10.2, 19.91], [-6.21, 8.85, 21.98], [-8.28, 7.5, 21.98], [-8.28, 5.9, 24.05], [-6.21, 10.2, 24.05], [-6.21, 8.79, 26.08], [-8.3, 7.46, 26.15], [-8.25, 5.9, 28.28], [-6.18, 10.18, 28.12], [-6.4, 8.44, 29.81], [-8.36, 7.29, 30.52], [-8.28, 11.36, 7.97], [-10.35, 9.97, 7.32], [-10.35, 8.85, 9.5], [-8.28, 13.4, 9.56], [-8.28, 11.78, 11.66], [-10.35, 10.16, 11.62], [-10.35, 8.85, 13.7], [-8.28, 13.4, 13.7], [-8.28, 11.8, 15.77], [-10.35, 10.2, 15.77], [-10.35, 8.85, 17.84], [-8.28, 13.4, 17.84], [-8.28, 11.8, 19.91], [-10.35, 10.2, 19.91], [-10.35, 8.85, 21.98], [-8.28, 13.4, 21.98], [-8.28, 11.8, 24.05], [-10.35, 10.2, 24.05], [-10.36, 8.84, 26.1], [-8.28, 13.38, 26.15], [-8.28, 11.71, 28.18], [-10.41, 10.24, 28.11], [-10.28, 8.72, 30.0], [-8.26, 13.37, 30.23], [-4.14, 5.46, 7.97], [-2.07, 9.97, 7.32], [-2.07, 8.85, 9.5], [-4.14, 7.5, 9.56], [-4.14, 5.88, 11.66], [-2.07, 10.16, 11.62], [-2.07, 8.85, 13.7], [-4.14, 7.5, 13.7], [-4.14, 5.9, 15.77], [-2.07, 10.2, 15.77], [-2.07, 8.85, 17.84], [-4.14, 7.5, 17.84], [-4.14, 5.9, 19.91], [-2.07, 10.2, 19.91], [-2.07, 8.85, 21.98], [-4.14, 7.5, 21.98], [-4.14, 5.9, 24.05], [-2.07, 10.2, 24.05], [-2.1, 8.78, 26.09], [-4.16, 7.41, 26.16], [-4.17, 5.63, 28.12], [-2.17, 10.05, 28.18], [-2.2, 8.69, 30.26], [-4.29, 7.28, 30.11], [-12.42, 17.25, 7.97], [2.07, 4.08, 7.32], [-14.49, 14.74, 9.5], [0.0, 1.6, 9.56], [-12.42, 17.68, 11.66], [2.07, 4.27, 11.62], [2.07, 2.95, 13.7], [0.0, 1.6, 13.7], [0.0, 0.0, 15.77], [2.07, 4.3, 15.77], [2.07, 2.95, 17.84], [0.0, 1.6, 17.84], [0.0, 0.0, 19.91], [2.07, 4.3, 19.91], [2.07, 2.95, 21.98], [0.0, 1.6, 21.98], [0.0, 0.0, 24.05], [2.07, 4.3, 24.05], [2.09, 2.99, 26.11], [0.02, 1.65, 26.11], [0.02, 0.08, 28.2], [2.05, 4.48, 28.05], [-14.29, 14.9, 30.03], [0.14, 1.79, 30.22], [-0.0, 5.46, 7.97], [-2.07, 4.08, 7.32], [-2.07, 2.95, 9.5], [0.0, 7.5, 9.56], [0.0, 5.88, 11.66], [-2.07, 4.27, 11.62], [-2.07, 2.95, 13.7], [0.0, 7.5, 13.7], [0.0, 5.9, 15.77], [-2.07, 4.3, 15.77], [-2.07, 2.95, 17.84], [0.0, 7.5, 17.84], [0.0, 5.9, 19.91], [-2.07, 4.3, 19.91], [-2.07, 2.95, 21.98], [0.0, 7.5, 21.98], [0.0, 5.9, 24.05], [-2.07, 4.3, 24.05], [-2.07, 2.96, 26.19], [-0.01, 7.48, 26.17], [-0.08, 6.03, 28.39], [-2.01, 4.19, 28.38], [-2.14, 2.77, 30.53], [-0.12, 7.38, 30.68], [-7.93, 12.61, 43.11], [-5.49, 6.45, 43.11], [-4.6, 10.22, 42.05], [-8.82, 8.82, 42.05], [-3.95, 7.56, 40.94], [-6.02, 4.62, 40.94], [-6.67, 11.72, 40.13], [-6.75, 7.33, 40.13], [-3.77, 9.63, 38.88], [-9.66, 9.42, 38.88], [-7.52, 12.42, 36.89], [-5.55, 6.72, 36.59], [-4.68, 10.52, 35.53], [-8.62, 8.83, 35.54], [-3.75, 8.06, 34.47], [-6.15, 4.65, 34.52], [-6.55, 11.76, 33.66], [-6.62, 7.55, 33.74], [-3.54, 9.9, 32.24], [-9.95, 9.7, 32.54], [3.11, 4.74, 43.11], [-11.01, 10.38, 43.11], [-10.12, 14.16, 42.05], [-14.34, 12.76, 42.05], [-9.47, 11.49, 40.94], [-11.54, 8.55, 40.94], [-12.19, 15.66, 40.13], [-12.27, 11.26, 40.13], [-9.29, 13.56, 38.88], [-15.18, 13.35, 38.88], [2.98, 4.42, 36.55], [-11.12, 10.53, 36.67], [-10.13, 14.22, 35.57], [-14.46, 12.4, 35.49], [-9.19, 11.67, 34.71], [-11.51, 8.38, 34.71], [-12.63, 15.44, 33.63], [-12.05, 11.15, 33.73], [-9.33, 13.71, 32.77], [-15.29, 12.68, 32.44], [-2.41, 8.68, 43.11], [0.03, 2.51, 43.11], [0.92, 6.29, 42.05], [-3.3, 4.89, 42.05], [1.57, 3.63, 40.94], [-0.5, 0.69, 40.94], [-1.15, 7.79, 40.13], [-1.23, 3.4, 40.13], [1.75, 5.7, 38.88], [-4.14, 5.49, 38.88], [-2.04, 8.65, 36.67], [-0.47, 2.46, 36.66], [0.82, 5.92, 35.32], [-3.4, 5.18, 35.3], [1.16, 3.02, 34.39], [-0.59, 0.58, 34.51], [-1.03, 7.98, 33.81], [-1.51, 3.07, 33.38], [1.88, 4.83, 32.12], [-4.11, 5.96, 32.45]], "largest_force_eV_per_A": 0.037}, "run_times": ["structure search with the learned potential PET-MAD and D3 (204 atoms): 467 s on 16 vCPUs (AMD EPYC).", "r²SCAN+rVV10 potentials and edges of a bulk crystal in our DFT code (4 atoms): 4 s on 16 vCPUs (AMD EPYC).", "HSE06 band edges of a bulk crystal in our DFT code (4 atoms): 7 s on 16 vCPUs (AMD EPYC).", "r²SCAN+rVV10 relaxation of a slab in our DFT code, 5 runs (60 to 204 atoms): 149 to 1,821 s each on 16 vCPUs (Intel Xeon).", "r²SCAN+rVV10 single point of a slab in our DFT code, 2 runs (204 atoms): 284 to 325 s each on 60 vCPUs (AMD EPYC).", "r²SCAN+rVV10 single point of a slab in our DFT code, 3 runs (60 to 144 atoms): 102 to 614 s each on 16 vCPUs (Intel Xeon)."]}